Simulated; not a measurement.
{"formula": "Cs4P3", "space_group": "Cmcm", "property": "magnetic ground state among collinear orders", "method": {"name": "r²SCAN+rVV10", "program": "dft", "known_error": "On insulators without a U in our tests, it told rightly whether a magnet has a net moment or is an antiferromagnet in 124 of 135, missed measured ordered moments by 0.4 μB on average, and gave an order to 9 of 22 that really have none. Its competing phases and elements may have used any of our builds. Put on one zero, their energies agreed within 0.13 meV per atom in nine of ten, but about one magnetic run in fifty ended in another state."}, "notes": ["The moments are spins alone, and a site's is that within a sphere whose radius is about 0.4 of its atom's shortest bond.", "A label such as P1 counts that element's sites, in the structure's order."], "caution": "Some of these results are doubtful; see the notes after them.", "values": {"magnetic_order": "antiferromagnetic", "kind_of_order_is_decided_in_this_method": true, "net_moment_μB_per_formula_unit": 0.0, "site_moments_μB": {"P1": [0.12, -0.12], "P2": [0.07, -0.07]}, "list_of_orders": [{"order": "the ground state's order", "energy_meV_per_magnetic_atom": -7.4}, {"order": "parallel spins", "energy_meV_per_magnetic_atom": 0}, {"order": "no moments", "energy_meV_per_magnetic_atom": 18.8}]}, "structure": {"cell": {"a": 5.536, "b": 12.06, "c": 15.305}, "sites": [["Cs", "4a", 0, 0, 0], ["Cs", "4c", 0, 0.0207, 0.25], ["Cs", "8f", 0, 0.3134, 0.1145], ["P", "4c", 0, 0.7159, 0.25], ["P", "8f", 0, 0.3739, 0.6264]], "relaxed_in": "r²SCAN+rVV10", "starting_structure": "a guess, made by putting other elements into another crystal's structure, and relaxing or resizing it with learned potentials"}, "ground_state": {"method": "r²SCAN+rVV10", "program": "dft", "energy_above_hull_meV_per_atom": 1}, "notes_on_the_results": {"notes": ["By their coarse meshes of k-points, the list's energies can be several meV off.", "Spins are parallel out to 3.78 Å, and opposed in all of the P2–P2 pairs at 4.92 Å and in none of the P1–P1 pairs at 5.54 Å. The spins form (001) layers 1.9 to 3.9 Å apart, three up and three down.", "This is the lowest state found from seven collinear starts. The list's distances and energies, per P, are from rougher runs with fewer k-points, on the structure relaxed from parallel spins. With the two compared states relaxed and with the full k-points, this state lies 7.5 meV per P below parallel spins. Most of the moment lies outside the spheres of the atoms that count as magnetic, so these energies aren't couplings between those atoms' spins. In the list, the states at 0 and +18.8 are metals.", "In r²SCAN+rVV10, a gap as narrow as this crystal's is often half the real one, or less."]}}